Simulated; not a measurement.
{"property": "how strain changes a point defect's energies", "host": "4H-SiC", "formula": "SiC", "defect": "B on a site of C paired with an interstitial F", "symbol": "B_C–F_i", "method": "Plane-wave PAW DFT, in a supercell of 400 sites with one k-point at Γ, Gaussian smearing of 0.01 eV and no symmetry, at 0 K and without vibrations, dispersion or spin–orbit coupling. Each charge starts from its own lowest site, structure and spin, which a search of many sites, rebonded shapes and random moves had found in r²SCAN and HSE06, without strain and with an older build. HSE06 relaxed the atoms to 0.005 eV/Å without strain, and to 0.01 at each strain of the series. DD-r²SCAN and r²SCAN each moved the atoms again, without strain. Each method has its own lattice and elastic constants, and its cutoff's middle is 510 eV in HSE06, 570 eV in DD-r²SCAN and 570 eV in r²SCAN. DD-r²SCAN is a dielectric-dependent global hybrid on r²SCAN, whose 15.1% of exact exchange is the inverse of r²SCAN's optical permittivity. G₀W₀ gives only the slope of the host's gap, on r²SCAN's orbitals and lattice and among 6×6×2 k-points. Each relaxed cell was searched for lower electronic states, with an open shell's net spin held. A strained one starts from the unstrained structure and magnetic order, so another form may come lower under strain. Dipoles come from the stress less the perfect supercell's, averaged over the defect's own symmetry. Charged formation energies have Kumagai and Oba's correction, with r²SCAN's static permittivity and its slope in the strain. Their dipoles take the band edge's own slope, in place of the program's estimated offset.", "known_error": "Against measurements, and as a share of their mean size, HSE06 missed the volumes of 12 dopants in Si, Ge, GaAs and diamond by 20% on average, the pressure shifts of 16 levels in Si, Ge, GaAs and InP by 19%, and the traceless dipoles of 6 defects in Si and diamond by 26%, with every clear sign right. Most of those levels' shifts are largely the band's own. No other host was checked, and so no oxide or nitride.", "definitions": "Strain and stress are positive in tension. The conventional cell's a lies along x and its b in the plane of x and y, and tensors are listed as xx, yy, zz, yz, xz and xy. The elastic dipole is minus the formation energy's slope in the strain, with the atoms' chemical potentials fixed. The relaxation volume is that energy's slope in the pressure, where 1 Å³ is 6.24 meV/GPa. It's the crystal's change of volume at a fixed number of sites. An atom's listed neighbours are only its nearest, and may leave out bonds that are over about a tenth longer. A charged defect's values depend on where its electrons go, and have the Fermi level tied to the valence band's top unless they name the conduction band. Where a strain splits either edge, dipoles and slopes take its mean, while the series takes the highest valence state and the lowest conduction one. Under biaxial strain the crystal is a film on the named plane with a free face, and under uniaxial stress a bar along the named direction with free sides, both by linear elasticity. Slopes are for the printed orientation under each equivalent plane or direction. The series takes at each sign the one that lowers the energy most, as if the defect could turn. Each charge is oriented and turned by itself, so the difference of two charges' printed slopes needn't be a level's. The values hold only for the printed form and its copies under the host's symmetry. Any form on an unlike site or along an unlike bond (basal instead of along c, or the reverse) wasn't strained, though it can lie close in energy and have slopes of the other sign.", "notes": ["By the search it can also take the charge -2 and +4, at which it wasn't strained.", "At a biaxial strain of -2% in HSE06, the charge +2 may have changed its form, as an atom moved 0.36 Å."], "host_crystal": {"space_group": "P6_3mc", "a_b_c_Å": {"HSE06": [3.073, 3.073, 10.056], "DD-r²SCAN": [3.069, 3.069, 10.048], "r²SCAN": [3.078, 3.078, 10.077]}, "volume_per_atom_Å3": {"HSE06": 10.28, "DD-r²SCAN": 10.25, "r²SCAN": 10.33}, "bulk_modulus_GPa": {"HSE06": 232, "DD-r²SCAN": 235, "r²SCAN": 227}, "elastic_constants_in_HSE06_GPa": {"C11": 528, "C12": 115, "C13": 57, "C33": 577, "C44": 171, "C66": 207}, "band_gap_eV": {"HSE06": 3.15, "DD-r²SCAN": 3.51, "r²SCAN": 2.61}, "gap_under_pressure_meV_per_GPa": {"HSE06": 2.3, "DD-r²SCAN": 3.0, "r²SCAN": 2.3, "G₀W₀": 4.4}, "dipole_to_add_per_unit_charge_for_the_conduction_band_in_HSE06_eV": [-2.6, -2.6, 6.8, 0.0, 0.0, 0.0]}, "states": [{"charge": 2, "net_spin_μB": 0, "structure_in_HSE06": {"point_group_within_0.1_Å": "m", "in_words": "One B has 1 F at 1.39 Å and 2 Si at 1.91 Å, and lies 0.46 Å from a site of C, which in the perfect crystal has 4 neighbours at a mean 1.88 Å. One F lies between the sites, with 1 B at 1.39 Å. The host's other largest moves are Si by 0.73 Å and Si by 0.44 Å.", "nearest_atoms_Å": ["B -0.52 0.30 0.34", "F 0.52 -0.30 -0.34", "Si 1.74 -1.01 0.86", "Si -1.92 -0.89 0.86", "Si -0.19 2.11 0.86", "Si -0.14 0.08 -2.46"]}, "Bader_charges_and_volumes_in_HSE06": "B -0.63 e and 11.7 Å³; F -0.98 e and 9.4 Å³; the perfect host's C -2.87 e and 16.3 Å³; the perfect host's Si +2.87 e and 4.3 Å³", "elastic_dipole_eV": {"HSE06": [27.3, 24.2, 6.4, 1.9, -3.2, -2.7], "DD-r²SCAN": [27.9, 24.5, 5.8, 1.8, -3.2, -3.0], "r²SCAN": [27.5, 24.2, 6.3, 1.7, -3.0, -2.8]}, "relaxation_volume_Å3": {"HSE06": 13.2, "DD-r²SCAN": 13.2, "r²SCAN": 13.6}, "relaxation_volume_with_the_Fermi_level_at_the_conduction_band_Å3": {"HSE06": 14.0, "DD-r²SCAN": 14.1, "r²SCAN": 14.3}, "slopes_of_the_formation_energy": {"meV_per_%_of_biaxial_strain": {"(0 0 1)": {"HSE06": -501, "DD-r²SCAN": -513, "r²SCAN": -506}}, "meV_per_%_of_strain_under_uniaxial_stress": {"[1 0 0], [0 1 0]": {"HSE06": -217, "DD-r²SCAN": -225, "r²SCAN": -222}, "[1 1 0]": {"HSE06": -161, "DD-r²SCAN": -164, "r²SCAN": -163}}}}, {"charge": 1, "net_spin_μB": 1, "structure_in_HSE06": {"point_group_within_0.04_Å": "m", "in_words": "One B has 1 F at 1.43 Å and 2 Si at 1.92 Å, and lies 0.41 Å from a site of C, which in the perfect crystal has 4 neighbours at a mean 1.88 Å. One F lies between the sites, with 1 B at 1.43 Å and 1 Si at 1.68 Å. The host's other largest moves are Si by 0.67 Å. The largest moments, in μB, are 0.27 on B.", "nearest_atoms_Å": ["B 0.00 -0.26 0.66", "F 0.00 0.26 -0.66", "Si 0.00 -0.16 -2.29", "Si 1.68 -1.13 1.02", "Si -1.67 -1.13 1.02"]}, "Bader_charges_and_volumes_in_HSE06": "B -1.15 e and 12.5 Å³; F -0.97 e and 9.0 Å³", "elastic_dipole_eV": {"HSE06": [17.5, 11.6, 29.6, -2.0, 0.0, 0.0], "DD-r²SCAN": [17.5, 11.6, 29.9, -2.1, 0.0, 0.0], "r²SCAN": [17.3, 10.8, 30.5, -1.8, 0.0, 0.0]}, "relaxation_volume_Å3": {"HSE06": 13.5, "DD-r²SCAN": 13.5, "r²SCAN": 13.8}, "relaxation_volume_with_the_Fermi_level_at_the_conduction_band_Å3": {"HSE06": 13.9, "DD-r²SCAN": 13.9, "r²SCAN": 14.2}, "slopes_of_the_formation_energy": {"meV_per_%_of_biaxial_strain": {"(0 0 1)": {"HSE06": -232, "DD-r²SCAN": -237, "r²SCAN": -227}}, "meV_per_%_of_strain_under_uniaxial_stress": {"[1 0 0]": {"HSE06": -127, "DD-r²SCAN": -130, "r²SCAN": -130}, "[1 1 0], [0 1 0]": {"HSE06": -74, "DD-r²SCAN": -77, "r²SCAN": -71}}}}, {"charge": 0, "net_spin_μB": 0, "structure_in_HSE06": {"point_group_within_0.1_Å": "m", "in_words": "One F lies between the sites, with 1 B at 1.47 Å and 1 Si at 1.63 Å. One B has 1 F at 1.47 Å and 3 Si at 1.90 to 1.92 Å, and lies 0.43 Å from a site of C, which in the perfect crystal has 4 neighbours at a mean 1.88 Å. One Si has 1 F at 1.63 Å and 3 C at 1.83 to 1.85 Å, and lies 0.65 Å from a site of Si, which in the perfect crystal has 4 neighbours at a mean 1.88 Å.", "nearest_atoms_Å": ["Si 0.00 -0.13 -1.51", "F 0.00 0.29 0.06", "B 0.00 -0.16 1.46", "C 0.00 -1.96 -1.55", "C -1.61 0.76 -1.65", "C 1.61 0.76 -1.65", "Si 1.62 -1.10 1.75", "Si -1.62 -1.10 1.75", "Si 0.00 1.72 1.87"]}, "Bader_charges_and_volumes_in_HSE06": "F -0.96 e and 8.9 Å³; B -1.68 e and 13.4 Å³; Si +2.98 e and 3.7 Å³", "elastic_dipole_eV": {"HSE06": [14.1, 12.8, 34.9, 0.5, 0.0, 0.0], "DD-r²SCAN": [14.1, 12.8, 35.6, 0.4, 0.0, 0.0], "r²SCAN": [13.8, 12.6, 34.9, 0.4, 0.0, 0.0]}, "relaxation_volume_Å3": {"HSE06": 14.3, "DD-r²SCAN": 14.3, "r²SCAN": 14.5}, "slopes_of_the_formation_energy": {"meV_per_%_of_biaxial_strain": {"(0 0 1)": {"HSE06": -199, "DD-r²SCAN": -205, "r²SCAN": -201}}, "meV_per_%_of_strain_under_uniaxial_stress": {"[1 0 0]": {"HSE06": -86, "DD-r²SCAN": -89, "r²SCAN": -88}, "[1 1 0], [0 1 0]": {"HSE06": -75, "DD-r²SCAN": -78, "r²SCAN": -77}}}}], "levels": [{"transition": "(+2/+1)", "notes": ["In r²SCAN it lies outside the gap."], "above_the_valence_band_eV": {"HSE06": 0.41, "DD-r²SCAN": 0.47, "r²SCAN": -0.07}, "growth_of_its_distance_from_the_valence_band_meV_per_GPa": {"HSE06": 2, "DD-r²SCAN": 2, "r²SCAN": 1}, "growth_of_its_distance_from_the_conduction_band_meV_per_GPa": {"HSE06": 1, "DD-r²SCAN": 1, "r²SCAN": 1}}, {"transition": "(+1/0)", "above_the_valence_band_eV": {"HSE06": 0.58, "DD-r²SCAN": 0.74, "r²SCAN": 0.29}, "growth_of_its_distance_from_the_valence_band_meV_per_GPa": {"HSE06": 5, "DD-r²SCAN": 5, "r²SCAN": 4}, "growth_of_its_distance_from_the_conduction_band_meV_per_GPa": {"HSE06": -2, "DD-r²SCAN": -2, "r²SCAN": -2}}], "agreement_of_the_methods": "Each of the defect's volumes and slopes has 3 methods. Of the 15 that aren't close to zero, they agree on every sign, and their range is a median 3% of the largest size. They agree on the order of the charges' volumes.", "series_in_HSE06": {"hydrostatic_pressure": {"volume_change_%": [-1.5, 0.0, 1.5], "pressure_GPa": [3.6, 0.0, -3.38], "band_gap_eV": [3.153, 3.146, 3.138], "charge_+2": {"change_in_formation_energy_meV": [291, 0, -284], "the_same_at_the_conduction_band_meV": [305, 0, -301], "mean_distance_from_B_to_its_1_nearest_F_Å": [1.387, 1.39, 1.392], "mean_distance_from_F_to_its_1_nearest_B_Å": [1.387, 1.39, 1.392]}, "charge_+1": {"change_in_formation_energy_meV": [297, 0, -290], "the_same_at_the_conduction_band_meV": [304, 0, -299], "mean_distance_from_B_to_its_1_nearest_F_Å": [1.423, 1.427, 1.43], "mean_distance_from_F_to_its_1_nearest_B_Å": [1.423, 1.427, 1.43]}, "charge_0": {"change_in_formation_energy_meV": [313, 0, -307], "mean_distance_from_F_to_its_1_nearest_B_Å": [1.464, 1.469, 1.473], "mean_distance_from_B_to_its_1_nearest_F_Å": [1.464, 1.469, 1.473]}, "(+2/+1)_above_the_valence_band_eV": [0.416, 0.41, 0.404], "(+1/0)_above_the_valence_band_eV": [0.6, 0.584, 0.567]}, "biaxial_strain_on_(0 0 1)": {"strain_%": [-2.0, -1.0, 0.0, 1.0, 2.0], "stress_GPa": [-13.7, -6.58, 0.0, 6.06, 11.62], "volume_change_per_unit_strain": 1.8, "band_gap_eV": [2.986, 3.073, 3.146, 3.145, 3.042], "rise_of_the_valence_top_beyond_its_mean_slope_meV": [13, 3, 0, 64, 161], "charge_+2": {"change_in_formation_energy_meV": [942, 503, 0, -382, -698], "the_same_at_the_conduction_band_meV": [622, 357, 0, -384, -906], "mean_distance_from_B_to_its_1_nearest_F_Å": [1.383, 1.384, 1.39, 1.396, 1.402], "mean_distance_from_F_to_its_1_nearest_B_Å": [1.383, 1.384, 1.39, 1.396, 1.402]}, "charge_+1": {"change_in_formation_energy_meV": [463, 232, 0, -172, -315], "the_same_at_the_conduction_band_meV": [303, 159, 0, -173, -419], "mean_distance_from_B_to_its_1_nearest_F_Å": [1.421, 1.424, 1.427, 1.429, 1.432], "mean_distance_from_F_to_its_1_nearest_B_Å": [1.421, 1.424, 1.427, 1.429, 1.432]}, "charge_0": {"change_in_formation_energy_meV": [400, 200, 0, -198, -395], "mean_distance_from_F_to_its_1_nearest_B_Å": [1.465, 1.467, 1.469, 1.47, 1.471], "mean_distance_from_B_to_its_1_nearest_F_Å": [1.465, 1.467, 1.469, 1.47, 1.471]}, "(+2/+1)_above_the_valence_band_eV": [-0.069, 0.139, 0.41, 0.621, 0.794], "notes": ["At -2%, (+2/+1) lies in the valence band, so the charge +2 isn't stable in the gap there, though the supercell holds it.", "At +1% and +2%, the two levels of the charge +1 are in reverse order, so it isn't stable at any Fermi level there."], "(+1/0)_above_the_valence_band_eV": [0.521, 0.552, 0.584, 0.557, 0.504]}, "uniaxial_stress_along_[1 0 0]_unless_another_is_named": {"strain_%": [-1.0, 0.0, 1.0], "stress_GPa": [-5.12, 0.0, 4.87], "volume_change_per_unit_strain": 0.71, "band_gap_eV": [3.04, 3.146, 3.069], "rise_of_the_valence_top_beyond_its_mean_slope_meV": [55, 0, 50], "charge_+2": {"direction": ["[1 1 0]", null, "[1 0 0]"], "change_in_formation_energy_meV": [271, 0, -124], "the_same_at_the_conduction_band_meV": [59, 0, -278], "mean_distance_from_B_to_its_1_nearest_F_Å": [1.389, 1.39, 1.393], "mean_distance_from_F_to_its_1_nearest_B_Å": [1.389, 1.39, 1.393]}, "charge_+1": {"direction": ["[1 1 0]", null, "[1 0 0]"], "change_in_formation_energy_meV": [118, 0, -78], "the_same_at_the_conduction_band_meV": [12, 0, -155], "mean_distance_from_B_to_its_1_nearest_F_Å": [1.425, 1.427, 1.427], "mean_distance_from_F_to_its_1_nearest_B_Å": [1.425, 1.427, 1.427]}, "charge_0": {"direction": ["[1 1 0]", null, "[1 0 0]"], "change_in_formation_energy_meV": [74, 0, -88], "mean_distance_from_F_to_its_1_nearest_B_Å": [1.469, 1.469, 1.47], "mean_distance_from_B_to_its_1_nearest_F_Å": [1.469, 1.469, 1.47]}, "(+2/+1)_above_the_valence_band_eV": [0.257, 0.41, 0.457], "(+1/0)_above_the_valence_band_eV": [0.54, 0.584, 0.574]}}, "run_times": ["HSE06 relaxation and search for lower states of the perfect supercell, in the DFT code (400 atoms): 40 s on one H200.", "HSE06 relaxation and search for lower states, in the DFT code, 3 runs (401 atoms): 42 to 50 s each on one H200.", "HSE06 relaxations and searches for lower states under strain of the perfect supercell, in the DFT code, 2 runs (400 atoms): 72 to 78 s each on one H200.", "HSE06 relaxations and searches for lower states under strain of the perfect supercell, in the DFT code, 2 runs (400 atoms): 73 to 140 s each on one H100.", "HSE06 relaxations and searches for lower states under strain, in the DFT code, 3 runs (401 atoms): 270 to 276 s each on one H200.", "HSE06 relaxation and search for lower states, in the DFT code (401 atoms): 47 s on one H100.", "DD-r²SCAN relaxation and search for lower states of the perfect supercell, in the DFT code (400 atoms): 55 s on one H200.", "DD-r²SCAN relaxation and search for lower states, in the DFT code, 2 runs (401 atoms): 55 to 58 s each on one H200.", "DD-r²SCAN relaxation and search for lower states, in the DFT code (401 atoms): 72 s on one H100.", "r²SCAN relaxation and search for lower states of the perfect supercell, in the DFT code (400 atoms): 135 s on 16 vCPUs (AMD EPYC).", "r²SCAN relaxation and search for lower states, in the DFT code, 3 runs (401 atoms): 186 to 608 s each on 16 vCPUs (AMD EPYC, Intel Xeon)."]}